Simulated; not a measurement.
{"material": "I-42m Ag₂BaGeS₄(001) on Fm-3m BaTe(100)", "family": "junctions of semiconductors and insulators", "design": {"substrate": "BaTe", "film": "Ag2BaGeS4", "fit": 1}, "method": "One abrupt interface between two stoichiometric slabs in vacuum, at 0 K, with the film strained to the substrate. Indices are on the axes of each space group's standard setting. Each crystal was relaxed beforehand in r²SCAN+rVV10 in VASP. The learned potential PET-MAD ranked its faces and endings, and with D3 chose the arrangement, and but for magnetic metals and some other magnets set the film's thinning and inner displacements and each slab's far face, which DFT holds as they are. r²SCAN+rVV10 in our DFT code (PAW, 480 eV, dipole correction) relaxed up to 6 Å on each side of the interface, and the same atoms of each slab alone, for up to three pairs of endings. The values are those of the pair with the highest work of separation less the cost of its two cuts, which is the potential's less what the bare slabs gain in DFT. Band edges are those of the unstrained bulk crystals in HSE06, plus any spin–orbit shift from r²SCAN in VASP, lined up by the atoms' potentials in each slab's middle, and followed to the interface along any field there.", "check_against_measurements": {"summary": "The valence offsets were compared with published measurements on 103 pairs, whatever face was measured, and the conduction offsets on 40, many of them derived from measured gaps. They were 0.91 and 0.93 eV off (root mean square). Half of the valence offsets were within 0.38 eV, but 19 missed by over 1 eV, and the worst by 3.9 eV. Sorted afterwards, those with a face that is said to be made neutral by a partly filled plane, or with a warning of a field, did no better than predicting no change, and those with a gap of over 6 eV were about 1.2 eV off. The work and the dipole are unchecked. About a fifth of the library was added after this comparison: most of its magnets, ordered alloys and semimetals, every crystal of over 24 atoms, and those with Pr, Nd or a noble gas.", "properties": {"valence offset": {"bar": "missed, with a mean error in a change of 0.92 eV, against a bar of 0.35 and 1.76 for predicting no change", "least_change_taken_as_resolved": "0.95 eV"}, "conduction offset": {"bar": "missed, with a mean error in a change of 0.70 eV, against a bar of 0.35 and 1.42 for predicting no change", "least_change_taken_as_resolved": "0.95 eV"}}}, "known_limit": "Our DFT code often warns that a k-mesh, which is shifted off Γ, lacks the crystal's symmetry. For 107 bulk crystals with that warning, the HSE06 gaps were within 0.1 eV of VASP's. Its effect on the slabs is untested.", "warnings": ["Nothing tests how far the two crystals would react in time, or whether this interface could be grown. Other faces, endings or oxygen contents can give very different values."], "caution": "Some of these results are doubtful; see the notes after them.", "substrate": {"formula": "BaTe", "space_group": "Fm-3m", "lattice_lengths_A": [7.02, 7.02, 7.02], "face": "(100)", "cells_in_the_ending": 1, "outer_planes_before_relaxing": "BaTe, BaTe at 3.5 Å", "on_the_relaxed_bare_face": "each element's outermost atom lies at a depth of 0.0 Å for Te and 0.1 Å for Ba", "hse06_gap_eV": 2.04, "r2scan_rvv10_gap_without_spin_orbit_coupling_eV": 1.92, "spin_orbit_coupling_included": true, "bare_ionisation_energy_eV": 4.58, "bare_electron_affinity_eV": 2.53}, "film": {"formula": "Ag2BaGeS4", "space_group": "I-42m", "lattice_lengths_A": [6.813, 6.813, 8.001], "face": "(001)", "cells_in_the_ending": 1, "outer_planes_before_relaxing": "Ag, S₂ at 0.7 Å, BaGe at 2.0 Å (the cut goes through a plane of Ag₂, and leaves it partly filled, with Ag)", "on_the_relaxed_bare_face": "each element's outermost atom lies at a depth of 0.0 Å for S, 0.1 Å for Ag, 1.1 Å for Ge and 1.3 Å for Ba", "note": "The lattice lengths are the unstrained crystal's, and the bare levels the strained film's.", "hse06_gap_eV": 1.63, "r2scan_rvv10_gap_without_spin_orbit_coupling_eV": 0.98, "spin_orbit_coupling_included": true, "bare_ionisation_energy_eV": 5.26, "bare_electron_affinity_eV": 3.63}, "fit": "1 cell of Ag₂BaGeS₄(001) on 2 of BaTe(100), with [010] along [001], in 49.3 Å² and 72 atoms; the film is strained by +3.0% and +3.0% in the plane and −3.3% along its normal", "values": {"valence_offset_eV": 0.37, "conduction_offset_eV": -0.05, "work_of_separation_J_per_m2": 0.57, "shortest_distance_across_A": 3.07, "interface_dipole_eV": 1.05, "alignment": "between types I and II, as the two conduction edges are nearly level"}, "standard_errors": {}, "definitions": {"valence_offset_eV": "The film's valence edge less the substrate's.", "conduction_offset_eV": "The film's conduction edge less the substrate's.", "work_of_separation_J_per_m2": "The energy to part the interface into two relaxed slabs, with the film still strained.", "shortest_distance_across_A": "The shortest distance between an atom of the substrate and one of the film.", "interface_dipole_eV": "How far joining raises the film's levels against the substrate's, from where a common vacuum level puts them."}, "search": ["the learned potential PET-MAD, with D3's dispersion, relaxed 32 placings, and has a work of separation of 0.56 J/m² for this one", "BaTe ends, before relaxing and in one cell of its face, in BaTe, BaTe at 3.5 Å", "Ag₂BaGeS₄ ends, before relaxing and in one cell of its face, in Ag, S₂ at 0.7 Å, BaGe at 2.0 Å (the cut goes through a plane of Ag₂, and leaves it partly filled, with Ag)"], "other_endings": [], "bonding": "shortest distance across 3.07 Å (S–Ba, the film's atom first); contacts within 1.17 times their covalent radii and 0.7 Å of both atoms' shortest: S–Ba 4.1 per nm² at 3.07 Å, Ag–Te 4.1 per nm² at 3.24 Å, Ag–Ba 4.1 per nm² at 3.56–3.57 Å", "structure": {"cell_A": [[4.964, 4.964, 0.0], [-4.964, 4.964, 0.0], [0.0, 0.0, 56.0]], "symbols": "Ba Te Ba Te Ba Te Ba Te Ba Te Ba Te Ba Te Ba Te Ba Te Ba Te Ba Te Ba Te Ag S S Ba Ge S S Ag Ag S S Ba Ge S S Ag Ag S S Ba Ge S S Ag Ag S S Ba Ge S S Ag Ag S S Ba Ge S S Ag Ag S S Ba Ge S S Ag", "substrate_atoms": 24, "positions_from_the_learned_potential_A": [[-2.48, 7.45, 7.03], [0.0, 0.0, 6.95], [-4.96, 4.97, 10.43], [2.49, 2.49, 10.45], [2.48, 2.48, 13.95], [0.0, 0.0, 13.95], [0.0, 0.0, 17.46], [2.48, 2.48, 17.46], [-2.51, 7.4, 21.0], [-0.03, 9.89, 20.92], [4.82, 4.83, 24.38], [-2.63, 7.28, 24.57], [-2.48, 2.49, 7.03], [0.0, 4.97, 6.95], [0.01, 4.97, 10.43], [-2.48, 2.49, 10.45], [2.48, 7.45, 13.95], [-0.0, 4.96, 13.95], [0.0, 4.96, 17.46], [2.48, 7.45, 17.46], [-2.44, 2.52, 21.0], [0.04, 5.0, 20.92], [0.17, 5.07, 24.38], [-2.31, 2.63, 24.57], [2.5, 4.97, 48.92], [-1.89, 2.32, 49.05], [1.93, 2.66, 49.05], [0.01, 7.43, 47.73], [0.02, 2.48, 47.91], [-0.06, 4.33, 46.62], [0.1, 0.62, 46.64], [-2.47, 4.96, 45.91], [2.5, 4.96, 45.9], [-1.84, 7.47, 45.17], [1.88, 7.41, 45.17], [0.02, 2.47, 43.95], [0.02, 7.43, 43.95], [0.02, 9.3, 42.72], [0.02, 5.57, 42.72], [2.5, 4.96, 42.01], [-2.46, 4.95, 42.02], [-1.84, 2.47, 41.31], [1.88, 2.47, 41.32], [0.02, 7.43, 40.08], [0.02, 2.47, 40.08], [0.02, 4.33, 38.85], [0.02, 0.61, 38.85], [-2.46, 4.96, 38.15], [2.5, 4.95, 38.15], [-1.84, 7.44, 37.45], [1.88, 7.43, 37.45], [0.02, 2.47, 36.21], [0.02, 7.43, 36.21], [0.02, 9.3, 34.98], [0.02, 5.57, 34.98], [2.5, 4.96, 34.28], [-2.46, 4.95, 34.28], [-1.84, 2.47, 33.58], [1.88, 2.47, 33.58], [0.02, 7.43, 32.35], [0.02, 2.47, 32.35], [-0.01, 4.32, 31.11], [0.05, 0.62, 31.11], [-2.46, 4.96, 30.45], [2.5, 4.95, 30.37], [-1.85, 7.49, 29.69], [1.89, 7.38, 29.68], [0.02, 2.47, 28.49], [0.02, 7.43, 28.45], [0.14, 9.4, 27.41], [-0.1, 5.47, 27.41], [-2.46, 4.95, 26.68]], "relaxed_positions_A": [[-2.48, 7.45, 7.03], [0.0, 0.0, 6.95], [-4.96, 4.97, 10.43], [2.49, 2.49, 10.45], [2.48, 2.48, 13.95], [0.0, 0.0, 13.95], [0.0, 0.0, 17.46], [2.48, 2.48, 17.46], [-2.51, 7.41, 20.99], [-0.03, 9.89, 20.93], [4.85, 4.86, 24.38], [-2.61, 7.3, 24.59], [-2.48, 2.49, 7.03], [0.0, 4.97, 6.95], [0.01, 4.97, 10.43], [-2.48, 2.49, 10.45], [2.48, 7.45, 13.95], [0.0, 4.96, 13.95], [0.0, 4.96, 17.46], [2.48, 7.45, 17.46], [-2.45, 2.51, 20.99], [0.04, 4.99, 20.93], [0.13, 5.05, 24.38], [-2.33, 2.61, 24.59], [2.5, 4.98, 48.9], [-1.89, 2.32, 49.04], [1.93, 2.66, 49.03], [0.01, 7.43, 47.71], [0.02, 2.48, 47.9], [-0.07, 4.34, 46.61], [0.1, 0.62, 46.63], [-2.47, 4.96, 45.9], [2.5, 4.96, 45.89], [-1.84, 7.47, 45.15], [1.88, 7.41, 45.16], [0.02, 2.47, 43.94], [0.02, 7.44, 43.94], [0.02, 9.3, 42.7], [0.02, 5.57, 42.71], [2.5, 4.96, 42.0], [-2.46, 4.95, 42.0], [-1.84, 2.47, 41.3], [1.88, 2.47, 41.3], [0.02, 7.44, 40.07], [0.02, 2.47, 40.07], [0.02, 4.33, 38.84], [0.02, 0.61, 38.84], [-2.46, 4.96, 38.14], [2.5, 4.95, 38.14], [-1.84, 7.44, 37.43], [1.88, 7.43, 37.44], [0.02, 2.47, 36.2], [0.02, 7.44, 36.2], [0.02, 9.3, 34.97], [0.02, 5.57, 34.97], [2.5, 4.96, 34.27], [-2.46, 4.95, 34.27], [-1.84, 2.47, 33.57], [1.88, 2.47, 33.57], [0.02, 7.44, 32.33], [0.02, 2.47, 32.33], [-0.01, 4.32, 31.1], [0.05, 0.62, 31.1], [-2.46, 4.95, 30.45], [2.5, 4.96, 30.39], [-1.85, 7.49, 29.69], [1.89, 7.38, 29.68], [0.02, 2.47, 28.48], [0.02, 7.44, 28.46], [0.13, 9.4, 27.41], [-0.1, 5.47, 27.41], [-2.47, 4.95, 26.81]], "largest_force_eV_per_A": 0.024}, "notes_on_the_results": {"warnings": ["Ag₂BaGeS₄'s bare levels, and so the dipole, are those of its partly filled plane, and may be far from a real surface's. So may the line-up, where the crystals hardly bond."]}, "run_times": ["structure search with the learned potential PET-MAD and D3 (72 atoms): 111 s on 16 vCPUs (Intel Xeon).", "r²SCAN+rVV10 potentials and edges of a bulk crystal in our DFT code, 2 runs (2 to 8 atoms): 5 to 9 s each on 16 vCPUs (AMD EPYC).", "HSE06 band edges of a bulk crystal in our DFT code, 2 runs (2 to 8 atoms): 9 to 12 s each on 16 vCPUs (AMD EPYC).", "r²SCAN+rVV10 relaxation of a slab in our DFT code, 3 runs (24 to 72 atoms): 26 to 100 s each on 16 vCPUs (Intel Xeon).", "r²SCAN+rVV10 single point of a slab in our DFT code, 3 runs (24 to 72 atoms): 47 to 157 s each on 16 vCPUs (Intel Xeon)."]}